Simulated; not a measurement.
{"formula": "FrLiCdS2", "space_group": "I-4m2", "property": "Bader charges", "method": {"name": "r²SCAN+rVV10, with Bader's analysis of the density", "program": "our DFT code", "known_error": "In our tests on over 100 crystals, our DFT code's and VASP's mean charges of an element differed by 0.01 e in the median, and by about 0.3 e at most, in perchlorates, where our DFT code's match a calculation with all the electrons."}, "notes": ["A Bader charge is not an oxidation state: in a salt it's usually smaller, and in an alloy it also counts how the atoms share the space.", "Our own script averages the atoms' charges, and gives any maximum of the density on a bond between two like atoms of a non-metal or metalloid to those atoms.", "The values leave out spin–orbit coupling.", "The remaining notes are on the crystal's structure and ground state.", "Nearly all the compounds of Fr from which the hull is built are copies of like elements' compounds, so a missing competing phase is likelier than usual.", "The gap in r²SCAN+rVV10 is typically 20 to 30% too narrow, by our tests."], "structure": {"cell": {"a": 4.254, "c": 14.328}, "sites": [["Fr", "2a", 0, 0, 0], ["Li", "2c", 0, 0.5, 0.25], ["Cd", "2d", 0, 0.5, 0.75], ["S", "4e", 0, 0, 0.3475]], "relaxed_in": "r²SCAN+rVV10", "starting_structure": "a guess, made by putting other elements into another crystal's structure, with its cell estimated from like compounds, by learned potentials and a fit to DFT's volumes"}, "values": {"mean_charges_e": {"Fr": 0.82, "Li": 0.88, "Cd": 0.79, "S": -1.25}, "mean_basin_volumes_Å3": {"Fr": 39.7, "Li": 3.6, "Cd": 19.8, "S": 33.2}}, "ground_state": {"method": "r²SCAN+rVV10", "program": "our DFT code", "energy_above_hull_meV_per_atom": 0, "magnetic_order": "none"}, "run_times": {"this_property": ["Our DFT code, r²SCAN+rVV10 single point with Bader charges (5 atoms, 288 k-points): 16 s on 4 vCPUs (Intel Xeon)."]}}